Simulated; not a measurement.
{"material": "P6/mmm YB₂(10-11) on P-3m1 La₂O₃(0001)", "family": "metals on semiconductors and insulators", "design": {"substrate": "La2O3", "film": "YB2", "fit": 1}, "method": "One abrupt interface between two stoichiometric slabs in vacuum, at 0 K, with the film strained to the substrate. Indices are on the axes of each space group's standard setting. Each crystal was relaxed beforehand in r²SCAN+rVV10 in VASP. The learned potential PET-MAD ranked its faces and endings, and with D3 chose the arrangement, and but for magnetic metals and some other magnets set the film's thinning and inner displacements and each slab's far face, which DFT holds as they are. r²SCAN+rVV10 in our DFT code (PAW, 480 eV, dipole correction) relaxed up to 6 Å on each side of the interface, and the same atoms of each slab alone, for up to three pairs of endings. The values are those of the pair with the highest work of separation less the cost of its two cuts, which is the potential's less what the bare slabs gain in DFT. Band edges are those of the unstrained bulk crystals in HSE06, plus any spin–orbit shift from r²SCAN in VASP, lined up by the atoms' potentials in each slab's middle, and followed to the interface along any field there.", "check_against_measurements": {"summary": "The barriers were compared with published measurements on 249 pairs, whatever face was measured and with a pair's two barriers related by its measured gap, and were 0.45 eV off for electrons and 0.53 for holes (root mean square), with the largest misses on wide gaps. Their differences between two substrates under one metal beat predicting none, though for electrons only narrowly without the gaps of over 5 eV, but those between two metals on one substrate didn't: they were 0.44 eV off against 0.38, though 70% of those measured at 0.2 eV or more had the right sign. The works were compared with those of 62 pairs, mostly from liquid drops on ceramics or glass and then raised by 28% (the median by which the solid metals' calculated surface energies exceed their liquids' measured surface tensions), and were 0.76 J/m² too high on average, most of all on nitrides, SiC and diamond, and their differences were worse than predicting none (1.04 against 0.54 J/m²). The dipole is unchecked. Where two metals' barriers were calculated to differ by 0.65 eV or more, the measured difference was typically a third of that, so a ranking of metals is the calculation's, and may not hold in real contacts. The 25 electron barriers that were calculated at 0.6 eV or less, with 1.5 eV or more for holes, were 0.5 eV too low on average. About a fifth of the library was added after this comparison: most of its magnets, ordered alloys and semimetals, every crystal of over 24 atoms, and those with Pr, Nd or a noble gas. Eleven electron barriers with those metals, seven of them Cr's, were then 0.77 eV off, or 0.43 without Cr on BN, which was 2.2 eV too low. Three more were stopped unfinished.", "properties": {"electron barrier": {"bar": "missed, with an error in a change of substrate of 0.63 eV, against a bar of 0.40 and 1.31 for predicting no change", "least_change_taken_as_resolved": "0.65 eV"}, "hole barrier": {"bar": "missed, with an error in a change of substrate of 0.80 eV, against a bar of 0.40 and 1.71 for predicting no change", "least_change_taken_as_resolved": "0.8 eV"}}, "failed": {"a barrier's change between two metals on one substrate": "an error of 0.44 eV, against a bar of 0.40 and 0.38 for predicting no change", "work of separation": "an error in a change of 1.04 J/m², against a bar of 0.45 and 0.54 for predicting no change"}}, "known_limit": "Against measurements of liquid metals on crystals with a gap, this method's works of separation did worse than predicting no change. They are those of ideal, clean faces, and can be many times the measured ones, above all on diamond, SiC and nitrides.", "warnings": ["Nothing tests how far the two crystals would react in time, or whether this interface could be grown. Other faces, endings or oxygen contents can give very different values."], "substrate": {"formula": "La2O3", "space_group": "P-3m1", "lattice_lengths_A": [3.924, 3.924, 6.077], "face": "(0001)", "cells_in_the_ending": 1, "outer_planes_before_relaxing": "O, La at 0.7 Å, O at 2.1 Å", "on_the_relaxed_bare_face": "each element's outermost atom lies at a depth of 0.0 Å for O and 0.6 Å for La", "hse06_gap_eV": 5.27, "r2scan_rvv10_gap_without_spin_orbit_coupling_eV": 4.18, "spin_orbit_coupling_included": true, "bare_ionisation_energy_eV": 6.37, "bare_electron_affinity_eV": 1.09}, "film": {"formula": "YB2", "space_group": "P6/mmm", "lattice_lengths_A": [3.296, 3.296, 3.86], "face": "(10-11)", "cells_in_the_ending": 1, "outer_planes_before_relaxing": "B, Y at 0.4 Å, B at 0.8 Å, B at 2.3 Å", "on_the_relaxed_bare_face": "each element's outermost atom lies at a depth of 0.0 Å for B and 0.0 Å for Y", "note": "The lattice lengths are the unstrained crystal's, and the bare levels the strained film's.", "bare_work_function_eV": 3.37}, "fit": "4 cells of YB₂(10-11) on 5 of La₂O₃(0001), with [1-210] along [1-100], in 66.7 Å² and 147 atoms; the film is strained by +3.1% and +2.2% in the plane and −0.8% along its normal", "values": {"electron_barrier_eV": 1.17, "hole_barrier_eV": 4.11, "work_of_separation_J_per_m2": 1.35, "shortest_distance_across_A": 1.51, "interface_dipole_eV": 1.11}, "standard_errors": {}, "definitions": {"electron_barrier_eV": "The substrate's conduction edge less the Fermi level.", "hole_barrier_eV": "The Fermi level less the substrate's valence edge.", "work_of_separation_J_per_m2": "The energy to part the interface into two relaxed slabs, with the film still strained.", "shortest_distance_across_A": "The shortest distance between an atom of the substrate and one of the film.", "interface_dipole_eV": "How far joining raises the film's levels against the substrate's, from where a common vacuum level puts them."}, "search": ["the learned potential PET-MAD, with D3's dispersion, relaxed 32 placings, and has a work of separation of 1.75 J/m² for this one", "La₂O₃ ends, before relaxing and in one cell of its face, in O, La at 0.7 Å, O at 2.1 Å", "YB₂ ends, before relaxing and in one cell of its face, in B, Y at 0.4 Å, B at 0.8 Å, B at 2.3 Å"], "other_endings": [], "bonding": "shortest distance across 1.51 Å (B–O, the film's atom first); contacts within 1.17 times their covalent radii and 0.7 Å of both atoms' shortest: B–O 1.5 per nm² at 1.51 Å, Y–O 6.0 per nm² at 2.30–2.65 Å, B–La 7.5 per nm² at 2.77–3.37 Å", "structure": {"cell_A": [[0.0, 6.797, 0.0], [-9.81, -3.398, 0.0], [0.0, 0.0, 44.8]], "symbols": "O La O La O O La O La O O La O La O O La O La O O La O La O O La O La O O La O La O O La O La O O La O La O O La O La O O La O La O O La O La O O La O La O O La O La O O La O La O B Y B B Y B B Y B B Y B B Y B B Y B B Y B B Y B B Y B B Y B B Y B B Y B B Y B B Y B B Y B B Y B B Y B B Y B B Y B B Y B B Y B B Y B B Y B B Y B", "substrate_atoms": 75, "positions_from_the_learned_potential_A": [[-7.85, 2.26, 7.22], [-5.89, 1.13, 7.85], [-7.85, 0.01, 9.38], [-7.85, 2.26, 10.88], [-5.88, 1.13, 11.55], [-7.85, 2.27, 13.32], [-5.89, 1.13, 13.97], [-7.85, 0.0, 15.46], [-7.85, 2.27, 16.95], [-5.89, 1.13, 17.61], [-7.85, 2.23, 19.38], [-5.91, 1.16, 20.07], [-7.9, 0.11, 21.86], [-8.1, 2.24, 23.29], [-6.07, 1.21, 24.17], [-3.93, 2.26, 7.22], [-1.96, 1.13, 7.85], [-3.92, 0.01, 9.38], [-3.93, 2.26, 10.88], [-1.96, 1.13, 11.55], [-3.92, 2.27, 13.32], [-1.96, 1.13, 13.97], [-3.92, 0.0, 15.46], [-3.92, 2.27, 16.95], [-1.96, 1.13, 17.61], [-3.96, 2.28, 19.43], [-1.93, 1.25, 20.03], [-4.14, 0.33, 21.8], [-3.99, 2.19, 23.39], [-1.83, 1.22, 23.75], [-5.89, -1.14, 7.22], [-3.93, 4.53, 7.85], [-5.88, 3.4, 9.38], [-5.89, -1.13, 10.88], [-3.92, 4.53, 11.55], [-5.89, -1.13, 13.32], [-3.92, 4.53, 13.97], [-5.89, 3.4, 15.46], [-5.89, -1.13, 16.95], [-3.92, 4.53, 17.61], [-5.88, -1.14, 19.64], [-3.88, 4.49, 20.06], [-6.56, 3.45, 21.88], [-5.88, -1.17, 22.84], [-3.98, 4.39, 22.55], [-0.0, 2.26, 7.22], [-7.85, -2.27, 7.85], [-9.81, -3.39, 9.38], [-0.0, 2.26, 10.88], [-7.85, -2.26, 11.55], [-0.0, 2.27, 13.32], [-7.85, -2.27, 13.97], [0.0, 0.0, 15.46], [-0.0, 2.27, 16.95], [-7.85, -2.27, 17.61], [-9.76, -1.14, 19.34], [-7.9, -2.36, 20.05], [-9.78, -3.3, 21.72], [-9.8, -0.99, 23.05], [-7.4, -2.19, 24.66], [-1.96, 5.66, 7.22], [-0.0, 4.53, 7.85], [-1.96, 3.4, 9.38], [-1.96, 5.66, 10.88], [-9.81, 1.13, 11.55], [-1.96, 5.66, 13.32], [-0.0, 4.53, 13.97], [-1.96, 3.4, 15.46], [-1.96, 5.66, 16.95], [-0.0, 4.53, 17.61], [-1.99, 5.7, 19.56], [-0.01, 4.5, 20.02], [-1.58, 3.23, 21.42], [-2.14, 5.86, 22.82], [-0.54, 4.58, 23.79], [-3.02, -0.51, 37.58], [-5.21, 1.19, 37.58], [-2.46, 1.19, 37.11], [-6.11, -0.51, 35.59], [-3.41, -0.51, 35.15], [-5.55, 1.19, 34.85], [-4.42, 1.19, 33.3], [-1.66, 1.19, 32.92], [-3.82, -0.51, 32.53], [-2.68, -0.51, 31.03], [-4.83, 1.19, 30.65], [-2.08, 1.18, 30.27], [-5.85, -0.52, 28.74], [-3.09, -0.52, 28.38], [-5.28, 1.19, 27.99], [-4.04, 1.21, 26.55], [-6.21, -0.39, 26.01], [-3.53, -0.58, 25.87], [-3.02, 2.89, 37.58], [-5.21, 4.59, 37.58], [-2.46, 4.59, 37.11], [-6.11, 2.89, 35.59], [-3.41, 2.89, 35.15], [-5.55, 4.59, 34.85], [-4.42, 4.59, 33.3], [-1.66, 4.59, 32.92], [-3.82, 2.89, 32.53], [-2.68, 2.89, 31.03], [-4.83, 4.59, 30.65], [-2.07, 4.59, 30.26], [-5.86, 2.9, 28.75], [-3.08, 2.89, 28.43], [-5.3, 4.6, 27.98], [-4.1, 4.57, 26.48], [-6.19, 2.87, 26.06], [-3.55, 2.89, 26.02], [-7.93, -2.21, 37.58], [-0.31, 2.89, 37.58], [-7.37, -0.51, 37.11], [-1.21, 1.19, 35.59], [-8.32, -2.21, 35.15], [-0.64, 2.89, 34.85], [-9.32, -0.51, 33.3], [-6.57, -0.51, 32.92], [-8.72, -2.21, 32.53], [-7.58, -2.21, 31.03], [-9.74, -0.51, 30.65], [-6.99, -0.52, 30.27], [-0.94, 1.18, 28.74], [-8.0, -2.21, 28.38], [-0.37, 2.87, 27.97], [-9.0, -0.5, 26.45], [-1.43, 1.15, 25.98], [-8.42, -2.2, 25.76], [-7.93, 1.19, 37.58], [-0.31, 6.29, 37.58], [-7.37, 2.89, 37.11], [-1.21, 4.59, 35.59], [-8.32, 1.19, 35.15], [-0.64, 6.29, 34.85], [-9.32, 2.89, 33.3], [-6.57, 2.89, 32.92], [-8.72, 1.19, 32.53], [-7.58, 1.19, 31.03], [-9.74, 2.89, 30.65], [-6.99, 2.9, 30.27], [-0.92, 4.59, 28.74], [-7.98, 1.19, 28.45], [-0.36, 6.29, 27.97], [-8.97, 2.87, 26.47], [-1.29, 4.55, 25.96], [-8.47, 1.2, 26.06]], "relaxed_positions_A": [[-7.85, 2.26, 7.22], [-5.89, 1.13, 7.85], [-7.85, 0.01, 9.38], [-7.85, 2.26, 10.88], [-5.88, 1.13, 11.55], [-7.85, 2.27, 13.32], [-5.89, 1.13, 13.97], [-7.85, 0.0, 15.46], [-7.85, 2.27, 16.95], [-5.89, 1.13, 17.61], [-7.85, 2.23, 19.35], [-5.92, 1.16, 20.09], [-7.89, 0.03, 21.77], [-8.06, 2.23, 23.27], [-6.06, 1.13, 24.07], [-3.93, 2.26, 7.22], [-1.96, 1.13, 7.85], [-3.92, 0.01, 9.38], [-3.93, 2.26, 10.88], [-1.96, 1.13, 11.55], [-3.92, 2.27, 13.32], [-1.96, 1.13, 13.97], [-3.92, 0.0, 15.46], [-3.92, 2.27, 16.95], [-1.96, 1.13, 17.61], [-3.97, 2.29, 19.41], [-1.94, 1.25, 20.08], [-4.1, 0.3, 21.73], [-3.98, 2.18, 23.36], [-1.8, 1.24, 23.67], [-5.89, -1.14, 7.22], [-3.93, 4.53, 7.85], [-5.88, 3.4, 9.38], [-5.89, -1.13, 10.88], [-3.92, 4.53, 11.55], [-5.89, -1.13, 13.32], [-3.92, 4.53, 13.97], [-5.89, 3.4, 15.46], [-5.89, -1.13, 16.95], [-3.92, 4.53, 17.61], [-5.88, -1.14, 19.58], [-3.86, 4.5, 20.09], [-6.51, 3.37, 21.8], [-5.86, -1.15, 22.86], [-3.99, 4.41, 22.59], [-0.0, 2.26, 7.22], [-7.85, -2.27, 7.85], [-9.81, -3.39, 9.38], [-0.0, 2.26, 10.88], [-7.85, -2.26, 11.55], [0.0, 2.27, 13.32], [-7.85, -2.27, 13.97], [0.0, 0.0, 15.46], [0.0, 2.27, 16.95], [-7.85, -2.27, 17.61], [-9.77, -1.14, 19.34], [-7.89, -2.35, 20.07], [-9.73, -3.32, 21.67], [-9.71, -1.03, 23.14], [-7.46, -2.21, 24.57], [-1.96, 5.66, 7.22], [-0.0, 4.53, 7.85], [-1.96, 3.4, 9.38], [-1.96, 5.66, 10.88], [-9.81, 1.13, 11.55], [-1.96, 5.66, 13.32], [0.0, 4.53, 13.97], [-1.96, 3.4, 15.46], [-1.96, 5.66, 16.95], [0.0, 4.53, 17.61], [-1.98, 5.71, 19.49], [-0.02, 4.5, 20.06], [-1.7, 3.3, 21.31], [-2.13, 5.83, 22.87], [-0.48, 4.53, 23.73], [-3.0, -0.52, 37.55], [-5.19, 1.18, 37.55], [-2.44, 1.18, 37.08], [-6.09, -0.52, 35.56], [-3.39, -0.52, 35.11], [-5.52, 1.18, 34.82], [-4.4, 1.18, 33.27], [-1.64, 1.18, 32.89], [-3.8, -0.52, 32.5], [-2.65, -0.52, 31.0], [-4.81, 1.18, 30.61], [-2.06, 1.17, 30.23], [-5.86, -0.53, 28.71], [-3.08, -0.53, 28.36], [-5.27, 1.19, 27.96], [-4.06, 1.21, 26.54], [-6.22, -0.4, 26.01], [-3.51, -0.58, 25.85], [-3.0, 2.87, 37.55], [-5.19, 4.58, 37.55], [-2.44, 4.58, 37.08], [-6.09, 2.88, 35.56], [-3.39, 2.87, 35.11], [-5.52, 4.57, 34.82], [-4.4, 4.57, 33.27], [-1.64, 4.57, 32.89], [-3.8, 2.87, 32.5], [-2.65, 2.87, 31.0], [-4.81, 4.57, 30.61], [-2.06, 4.58, 30.23], [-5.86, 2.88, 28.73], [-3.05, 2.89, 28.41], [-5.3, 4.6, 27.95], [-4.1, 4.57, 26.48], [-6.2, 2.86, 26.06], [-3.55, 2.89, 26.0], [-7.9, -2.22, 37.55], [-0.28, 2.88, 37.55], [-7.35, -0.52, 37.08], [-1.18, 1.18, 35.56], [-8.3, -2.22, 35.11], [-0.62, 2.88, 34.82], [-9.3, -0.52, 33.27], [-6.54, -0.52, 32.89], [-8.7, -2.22, 32.5], [-7.56, -2.22, 31.0], [-9.72, -0.52, 30.61], [-6.97, -0.53, 30.23], [-0.93, 1.17, 28.71], [-7.99, -2.22, 28.33], [-0.35, 2.85, 27.94], [-8.98, -0.51, 26.45], [-1.46, 1.14, 25.94], [-8.42, -2.22, 25.73], [-7.9, 1.18, 37.55], [-0.28, 6.28, 37.55], [-7.35, 2.88, 37.08], [-1.18, 4.57, 35.56], [-8.3, 1.18, 35.11], [-0.62, 6.27, 34.82], [-9.3, 2.88, 33.27], [-6.54, 2.87, 32.89], [-8.7, 1.17, 32.5], [-7.56, 1.18, 31.0], [-9.72, 2.87, 30.61], [-6.97, 2.89, 30.23], [-0.91, 4.58, 28.71], [-7.97, 1.18, 28.42], [-0.36, 6.29, 27.94], [-8.97, 2.85, 26.46], [-1.27, 4.54, 25.96], [-8.45, 1.2, 26.03]], "largest_force_eV_per_A": 0.074}, "run_times": ["structure search with the learned potential PET-MAD and D3 (147 atoms): 299 s on 16 vCPUs (AMD EPYC).", "r²SCAN+rVV10 potentials and edges of a bulk crystal in our DFT code (5 atoms): 6 s on 16 vCPUs (AMD EPYC).", "HSE06 band edges of a bulk crystal in our DFT code (5 atoms): 7 s on 16 vCPUs (AMD EPYC).", "r²SCAN+rVV10 relaxation of a slab in our DFT code, 3 runs (72 to 147 atoms): 42 to 676 s each on 16 vCPUs (AMD EPYC, Intel Xeon).", "r²SCAN+rVV10 single point of a slab in our DFT code, 3 runs (72 to 147 atoms): 34 to 329 s each on 16 vCPUs (AMD EPYC)."]}